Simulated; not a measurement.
{"material": "Cmce Ga(001) on I4/mmm BaO₂(001)", "family": "metals on semiconductors and insulators", "design": {"substrate": "BaO2", "film": "Ga", "fit": 1}, "method": "One abrupt interface between two stoichiometric slabs in vacuum, at 0 K, with the film strained to the substrate. Indices are on the axes of each space group's standard setting. Each crystal was relaxed beforehand in r²SCAN+rVV10 in VASP. The learned potential PET-MAD ranked its faces and endings, and with D3 chose the arrangement, and but for magnetic metals and some other magnets set the film's thinning and inner displacements and each slab's far face, which DFT holds as they are. r²SCAN+rVV10 in our DFT code (PAW, 480 eV, dipole correction) relaxed up to 6 Å on each side of the interface, and the same atoms of each slab alone, for up to three pairs of endings. The values are those of the pair with the highest work of separation less the cost of its two cuts, which is the potential's less what the bare slabs gain in DFT. Band edges are those of the unstrained bulk crystals in HSE06, plus any spin–orbit shift from r²SCAN in VASP, lined up by the atoms' potentials in each slab's middle, and followed to the interface along any field there.", "check_against_measurements": {"summary": "The barriers were compared with published measurements on 249 pairs, whatever face was measured and with a pair's two barriers related by its measured gap, and were 0.45 eV off for electrons and 0.53 for holes (root mean square), with the largest misses on wide gaps. Their differences between two substrates under one metal beat predicting none, though for electrons only narrowly without the gaps of over 5 eV, but those between two metals on one substrate didn't: they were 0.44 eV off against 0.38, though 70% of those measured at 0.2 eV or more had the right sign. The works were compared with those of 62 pairs, mostly from liquid drops on ceramics or glass and then raised by 28% (the median by which the solid metals' calculated surface energies exceed their liquids' measured surface tensions), and were 0.76 J/m² too high on average, most of all on nitrides, SiC and diamond, and their differences were worse than predicting none (1.04 against 0.54 J/m²). The dipole is unchecked. Where two metals' barriers were calculated to differ by 0.65 eV or more, the measured difference was typically a third of that, so a ranking of metals is the calculation's, and may not hold in real contacts. The 25 electron barriers that were calculated at 0.6 eV or less, with 1.5 eV or more for holes, were 0.5 eV too low on average. About a fifth of the library was added after this comparison: most of its magnets, ordered alloys and semimetals, every crystal of over 24 atoms, and those with Pr, Nd or a noble gas. Eleven electron barriers with those metals, seven of them Cr's, were then 0.77 eV off, or 0.43 without Cr on BN, which was 2.2 eV too low. Three more were stopped unfinished.", "properties": {"electron barrier": {"bar": "missed, with an error in a change of substrate of 0.63 eV, against a bar of 0.40 and 1.31 for predicting no change", "least_change_taken_as_resolved": "0.65 eV"}, "hole barrier": {"bar": "missed, with an error in a change of substrate of 0.80 eV, against a bar of 0.40 and 1.71 for predicting no change", "least_change_taken_as_resolved": "0.8 eV"}}, "failed": {"a barrier's change between two metals on one substrate": "an error of 0.44 eV, against a bar of 0.40 and 0.38 for predicting no change", "work of separation": "an error in a change of 1.04 J/m², against a bar of 0.45 and 0.54 for predicting no change"}}, "known_limit": "Against measurements of liquid metals on crystals with a gap, this method's works of separation did worse than predicting no change. They are those of ideal, clean faces, and can be many times the measured ones, above all on diamond, SiC and nitrides. Our DFT code often warns that a k-mesh, which is shifted off Γ, lacks the crystal's symmetry. For 107 bulk crystals with that warning, the HSE06 gaps were within 0.1 eV of VASP's. Its effect on the slabs is untested.", "warnings": ["Nothing tests how far the two crystals would react in time, or whether this interface could be grown. Other faces, endings or oxygen contents can give very different values."], "caution": "Some of these results are doubtful; see the notes after them.", "substrate": {"formula": "BaO2", "space_group": "I4/mmm", "lattice_lengths_A": [3.79, 3.79, 6.813], "face": "(001)", "cells_in_the_ending": 1, "outer_planes_before_relaxing": "O, Ba at 0.7 Å, O at 1.5 Å", "on_the_relaxed_bare_face": "each element's outermost atom lies at a depth of 0.0 Å for O and 0.8 Å for Ba", "hse06_gap_eV": 3.86, "r2scan_rvv10_gap_without_spin_orbit_coupling_eV": 2.68, "spin_orbit_coupling_included": true, "bare_ionisation_energy_eV": 5.54, "bare_electron_affinity_eV": 1.68}, "film": {"formula": "Ga", "space_group": "Cmce", "lattice_lengths_A": [4.465, 7.564, 4.483], "face": "(001)", "cells_in_the_ending": 1, "outer_planes_before_relaxing": "Ga, Ga at 0.8 Å, Ga at 2.2 Å, Ga at 3.0 Å", "note": "The lattice lengths are the unstrained crystal's, and the bare levels the strained film's.", "bare_work_function_eV": 4.24}, "fit": "5 cells of Ga(001) on 6 of BaO₂(001), with [010] along [100], in 86.2 Å² and 168 atoms; the film is strained by +1.9% and +0.2% in the plane and −0.8% along its normal", "values": {"electron_barrier_eV": 2.76, "hole_barrier_eV": 1.09, "work_of_separation_J_per_m2": 2.75, "shortest_distance_across_A": 1.8, "interface_dipole_eV": -0.21}, "standard_errors": {}, "definitions": {"electron_barrier_eV": "The substrate's conduction edge less the Fermi level.", "hole_barrier_eV": "The Fermi level less the substrate's valence edge.", "work_of_separation_J_per_m2": "The energy to part the interface into two relaxed slabs, with the film still strained.", "shortest_distance_across_A": "The shortest distance between an atom of the substrate and one of the film.", "interface_dipole_eV": "How far joining raises the film's levels against the substrate's, from where a common vacuum level puts them."}, "search": ["the learned potential PET-MAD, with D3's dispersion, relaxed 32 placings, and has a work of separation of 2.76 J/m² for this one", "BaO₂ ends, before relaxing and in one cell of its face, in O, Ba at 0.7 Å, O at 1.5 Å", "Ga ends, before relaxing and in one cell of its face, in Ga, Ga at 0.8 Å, Ga at 2.2 Å, Ga at 3.0 Å"], "other_endings": [], "bonding": "shortest distance across 1.80 Å (Ga–O, the film's atom first); contacts within 1.17 times their covalent radii and 0.7 Å of both atoms' shortest: Ga–O 15.1 per nm² at 1.80–2.04 Å", "structure": {"cell_A": [[-7.581, 0.0, 0.0], [-3.79, -11.371, 0.0], [0.0, 0.0, 46.08]], "symbols": "O Ba O O Ba O O Ba O O Ba O O Ba O O Ba O O Ba O O Ba O O Ba O O Ba O O Ba O O Ba O O Ba O O Ba O O Ba O O Ba O O Ba O O Ba O O Ba O O Ba O O Ba O O Ba O O Ba O O Ba O O Ba O O Ba O O Ba O O Ba O O Ba O O Ba O O Ba O O Ba O O Ba O O Ba O O Ba O O Ba O Ga Ga Ga Ga Ga Ga Ga Ga Ga Ga Ga Ga Ga Ga Ga Ga Ga Ga Ga Ga Ga Ga Ga Ga Ga Ga Ga Ga Ga Ga Ga Ga Ga Ga Ga Ga Ga Ga Ga Ga Ga Ga Ga Ga Ga Ga Ga Ga Ga Ga Ga Ga Ga Ga Ga Ga Ga Ga Ga Ga", "substrate_atoms": 108, "positions_from_the_learned_potential_A": [[-3.79, -3.8, 6.89], [-5.69, -5.7, 7.65], [-7.59, -7.59, 8.39], [-5.69, -5.68, 10.29], [-7.58, -7.59, 11.03], [-5.69, -5.69, 11.77], [-3.79, -3.79, 13.69], [-5.69, -5.69, 14.43], [-7.58, -7.58, 15.18], [-5.69, -5.69, 17.09], [-7.58, -7.58, 17.84], [-5.69, -5.69, 18.58], [-3.79, -3.79, 20.5], [-5.7, -5.7, 21.36], [-7.66, -7.52, 21.98], [-5.68, -5.69, 23.88], [-7.57, -7.68, 24.61], [-5.96, -3.89, 26.6], [-3.79, -0.01, 6.89], [-5.69, -1.91, 7.65], [-7.59, -3.8, 8.39], [-5.69, -1.89, 10.29], [-7.58, -3.8, 11.03], [-5.69, -1.9, 11.77], [-3.79, -0.0, 13.69], [-5.69, -1.9, 14.43], [-7.58, -3.79, 15.18], [-5.69, -1.9, 17.09], [-7.58, -3.79, 17.84], [-5.69, -1.9, 18.58], [-3.79, -0.0, 20.5], [-5.68, -1.89, 21.38], [-7.72, -3.76, 21.96], [-5.7, -1.86, 23.97], [-7.51, -3.65, 24.47], [-5.8, -0.86, 27.15], [-7.58, -3.8, 6.89], [-1.9, -5.7, 7.65], [-3.8, -7.59, 8.39], [-1.9, -5.68, 10.29], [-3.79, -7.59, 11.03], [-9.48, -5.69, 11.77], [-7.58, -3.79, 13.69], [-1.9, -5.69, 14.43], [-3.79, -7.58, 15.18], [-1.9, -5.69, 17.09], [-3.79, -7.58, 17.84], [-9.48, -5.69, 18.58], [-7.58, -3.79, 20.5], [-1.91, -5.71, 21.13], [-3.72, -7.54, 21.98], [-1.89, -5.63, 24.62], [-3.93, -7.66, 24.55], [-2.6, -5.76, 25.9], [-0.0, -0.01, 6.89], [-1.9, -1.91, 7.65], [-3.8, -3.8, 8.39], [-1.9, -1.89, 10.29], [-3.79, -3.8, 11.03], [-1.9, -1.9, 11.77], [-0.0, -0.0, 13.69], [-1.9, -1.9, 14.43], [-3.79, -3.79, 15.18], [-1.9, -1.9, 17.09], [-3.79, -3.79, 17.84], [-1.9, -1.9, 18.58], [-0.0, -0.0, 20.5], [-1.9, -1.88, 21.06], [-3.66, -3.76, 21.97], [-1.8, -1.95, 25.29], [-4.03, -3.86, 24.57], [-5.84, -10.98, 26.88], [-3.79, -7.59, 6.89], [-5.69, -9.49, 7.65], [-3.8, -0.01, 8.39], [-5.69, -9.47, 10.29], [-3.79, -0.01, 11.03], [-5.69, -9.48, 11.77], [-3.79, -7.58, 13.69], [-5.69, -9.48, 14.43], [-7.58, -11.37, 15.18], [-5.69, -9.48, 17.09], [-3.79, 0.0, 17.84], [-5.69, -9.48, 18.58], [-3.79, -7.58, 20.5], [-5.68, -9.46, 21.37], [-3.7, -0.08, 21.96], [-5.68, -9.45, 23.99], [-7.53, -11.28, 24.54], [-6.13, -6.8, 26.81], [-7.58, -7.59, 6.89], [-9.48, -9.49, 7.65], [-0.01, -0.01, 8.39], [-9.48, -9.47, 10.29], [-0.0, -0.01, 11.03], [-9.48, -9.48, 11.77], [-7.58, -7.58, 13.69], [-9.48, -9.48, 14.43], [-11.37, -11.37, 15.18], [-9.48, -9.48, 17.09], [0.0, 0.0, 17.84], [-9.48, -9.48, 18.58], [-7.58, -7.58, 20.5], [-9.46, -9.51, 21.37], [-0.07, -0.07, 21.97], [-9.37, -9.55, 23.97], [-11.16, -11.2, 24.64], [-9.83, -9.07, 26.85], [-5.32, -1.98, 39.13], [-2.79, -1.85, 39.19], [-7.01, -1.19, 37.17], [-1.85, -1.24, 36.64], [-5.47, -1.32, 35.02], [-3.11, -1.31, 34.3], [-6.9, -1.31, 32.84], [-1.67, -1.3, 32.17], [-5.54, -1.33, 30.65], [-3.13, -1.19, 29.99], [-7.3, -1.15, 28.52], [-1.74, -1.45, 27.02], [-5.32, -11.08, 39.13], [-10.37, -10.94, 39.19], [-7.01, -10.29, 37.17], [-9.43, -10.34, 36.64], [-5.47, -10.42, 35.02], [-10.69, -10.4, 34.3], [-6.9, -10.41, 32.84], [-9.28, -10.41, 32.13], [-5.46, -10.43, 30.68], [-10.7, -10.39, 29.95], [-6.73, -10.37, 28.39], [-9.14, -10.48, 27.87], [-9.11, -8.8, 39.13], [-6.58, -8.67, 39.19], [-3.22, -8.01, 37.17], [-5.64, -8.06, 36.64], [-9.26, -8.14, 35.02], [-6.9, -8.13, 34.3], [-3.11, -8.13, 32.84], [-5.46, -8.07, 32.13], [-9.36, -8.14, 30.57], [-6.96, -8.19, 30.06], [-3.0, -8.11, 28.22], [-5.41, -7.82, 28.14], [-5.32, -6.53, 39.13], [-2.79, -6.4, 39.19], [-7.01, -5.74, 37.17], [-9.43, -5.79, 36.64], [-5.47, -5.87, 35.02], [-3.11, -5.85, 34.3], [-6.9, -5.86, 32.84], [-9.27, -5.82, 32.01], [-5.6, -5.85, 30.3], [-3.11, -5.81, 29.73], [-6.82, -5.23, 27.56], [-9.28, -5.32, 27.56], [-1.53, -4.26, 39.13], [-6.58, -4.12, 39.19], [-3.22, -3.47, 37.17], [-5.64, -3.52, 36.64], [-1.68, -3.6, 35.02], [-6.9, -3.58, 34.3], [-3.11, -3.58, 32.84], [-5.48, -3.63, 32.06], [-1.71, -3.47, 30.6], [-6.91, -3.58, 29.83], [-2.94, -3.22, 28.42], [-5.22, -2.62, 27.74]], "relaxed_positions_A": [[-3.79, -3.8, 6.89], [-5.69, -5.7, 7.65], [-7.59, -7.59, 8.39], [-5.69, -5.68, 10.29], [-7.58, -7.59, 11.03], [-5.69, -5.69, 11.77], [-3.79, -3.79, 13.69], [-5.69, -5.69, 14.43], [-7.58, -7.58, 15.18], [-5.69, -5.69, 17.09], [-7.58, -7.58, 17.84], [-5.69, -5.69, 18.58], [-3.79, -3.79, 20.5], [-5.69, -5.69, 21.32], [-7.64, -7.52, 21.97], [-5.67, -5.66, 23.89], [-7.56, -7.67, 24.53], [-5.97, -3.9, 26.63], [-3.79, -0.01, 6.89], [-5.69, -1.91, 7.65], [-7.59, -3.8, 8.39], [-5.69, -1.89, 10.29], [-7.58, -3.8, 11.03], [-5.69, -1.9, 11.77], [-3.79, 0.0, 13.69], [-5.69, -1.9, 14.43], [-7.58, -3.79, 15.18], [-5.69, -1.9, 17.09], [-7.58, -3.79, 17.84], [-5.69, -1.9, 18.58], [-3.79, 0.0, 20.5], [-5.67, -1.88, 21.34], [-7.71, -3.77, 21.96], [-5.65, -1.86, 23.97], [-7.44, -3.68, 24.43], [-5.81, -0.92, 27.16], [-7.58, -3.8, 6.89], [-1.9, -5.7, 7.65], [-3.8, -7.59, 8.39], [-1.9, -5.68, 10.29], [-3.79, -7.59, 11.03], [-9.48, -5.69, 11.77], [-7.58, -3.79, 13.69], [-1.9, -5.69, 14.43], [-3.79, -7.58, 15.18], [-1.9, -5.69, 17.09], [-3.79, -7.58, 17.84], [-9.48, -5.69, 18.58], [-7.58, -3.79, 20.5], [-1.91, -5.71, 21.12], [-3.73, -7.54, 21.97], [-1.87, -5.62, 24.7], [-3.94, -7.63, 24.53], [-2.61, -5.79, 25.96], [-0.0, -0.01, 6.89], [-1.9, -1.91, 7.65], [-3.8, -3.8, 8.39], [-1.9, -1.89, 10.29], [-3.79, -3.8, 11.03], [-1.9, -1.9, 11.77], [0.0, 0.0, 13.69], [-1.9, -1.9, 14.43], [-3.79, -3.79, 15.18], [-1.9, -1.9, 17.09], [-3.79, -3.79, 17.84], [-1.9, -1.9, 18.58], [0.0, 0.0, 20.5], [-1.89, -1.87, 21.07], [-3.67, -3.77, 21.98], [-1.77, -1.93, 25.18], [-3.99, -3.83, 24.55], [-6.02, -11.1, 26.94], [-3.79, -7.59, 6.89], [-5.69, -9.49, 7.65], [-3.8, -0.01, 8.39], [-5.69, -9.47, 10.29], [-3.79, -0.01, 11.03], [-5.69, -9.48, 11.77], [-3.79, -7.58, 13.69], [-5.69, -9.48, 14.43], [-7.58, -11.37, 15.18], [-5.69, -9.48, 17.09], [-3.79, 0.0, 17.84], [-5.69, -9.48, 18.58], [-3.79, -7.58, 20.5], [-5.68, -9.45, 21.33], [-3.7, -0.07, 21.97], [-5.68, -9.45, 24.01], [-7.52, -11.3, 24.5], [-6.16, -6.83, 26.78], [-7.58, -7.59, 6.89], [-9.48, -9.49, 7.65], [-0.01, -0.01, 8.39], [-9.48, -9.47, 10.29], [-0.0, -0.01, 11.03], [-9.48, -9.48, 11.77], [-7.58, -7.58, 13.69], [-9.48, -9.48, 14.43], [-11.37, -11.37, 15.18], [-9.48, -9.48, 17.09], [0.0, 0.0, 17.84], [-9.48, -9.48, 18.58], [-7.58, -7.58, 20.5], [-9.46, -9.49, 21.32], [-0.06, -0.05, 21.98], [-9.37, -9.51, 23.94], [-11.15, -11.18, 24.59], [-9.95, -9.2, 26.93], [-5.34, -1.96, 39.19], [-2.81, -1.83, 39.24], [-7.02, -1.17, 37.23], [-1.87, -1.22, 36.7], [-5.49, -1.3, 35.08], [-3.12, -1.29, 34.36], [-6.91, -1.29, 32.9], [-1.67, -1.28, 32.22], [-5.56, -1.34, 30.72], [-3.17, -1.24, 30.12], [-7.32, -1.16, 28.5], [-1.72, -1.54, 26.94], [-5.34, -11.06, 39.19], [-10.39, -10.93, 39.24], [-7.02, -10.27, 37.23], [-9.45, -10.32, 36.7], [-5.49, -10.4, 35.08], [-10.7, -10.38, 34.36], [-6.91, -10.39, 32.9], [-9.27, -10.4, 32.18], [-5.5, -10.41, 30.74], [-10.73, -10.45, 30.04], [-6.78, -10.46, 28.48], [-9.12, -10.57, 27.88], [-9.13, -8.78, 39.19], [-6.6, -8.65, 39.24], [-3.23, -8.0, 37.23], [-5.66, -8.05, 36.7], [-9.28, -8.13, 35.08], [-6.91, -8.11, 34.36], [-3.12, -8.11, 32.9], [-5.47, -8.08, 32.12], [-9.42, -8.12, 30.59], [-7.02, -8.19, 30.08], [-3.13, -8.25, 28.32], [-5.51, -7.84, 28.13], [-5.34, -6.51, 39.19], [-2.81, -6.38, 39.24], [-7.02, -5.72, 37.23], [-9.45, -5.77, 36.7], [-5.49, -5.85, 35.08], [-3.12, -5.83, 34.36], [-6.91, -5.84, 32.9], [-9.28, -5.81, 32.01], [-5.63, -5.81, 30.33], [-3.16, -5.77, 29.7], [-6.84, -5.27, 27.53], [-9.32, -5.24, 27.55], [-1.55, -4.24, 39.19], [-6.6, -4.1, 39.24], [-3.23, -3.45, 37.23], [-5.66, -3.5, 36.7], [-1.7, -3.58, 35.08], [-6.91, -3.56, 34.36], [-3.12, -3.57, 32.9], [-5.48, -3.65, 32.1], [-1.68, -3.47, 30.67], [-6.9, -3.52, 29.84], [-2.94, -3.2, 28.46], [-5.21, -2.67, 27.76]], "largest_force_eV_per_A": 0.029}, "notes_on_the_results": {"warnings": ["The joined cell has rearranged, moving an atom of O in BaO₂ by 3.0 Å, and another search could end elsewhere.", "The crystals have begun to react or mix, and the values include that. These atoms have lost at least half of their shortest bonds to their own crystal, and are bonded to the other: 6 O of BaO₂ (from O to Ga)."]}, "run_times": ["structure search with the learned potential PET-MAD and D3 (168 atoms): 591 s on 16 vCPUs (AMD EPYC).", "r²SCAN+rVV10 potentials and edges of a bulk crystal in our DFT code (3 atoms): 4 s on 16 vCPUs (Intel Xeon).", "HSE06 band edges of a bulk crystal in our DFT code (3 atoms): 8 s on 16 vCPUs (AMD EPYC).", "r²SCAN+rVV10 relaxation of a slab in our DFT code, 3 runs (60 to 168 atoms): 58 to 730 s each on 16 vCPUs (Intel Xeon).", "r²SCAN+rVV10 single point of a slab in our DFT code (168 atoms): 238 s on 60 vCPUs (AMD EPYC).", "r²SCAN+rVV10 single point of a slab in our DFT code, 2 runs (60 to 108 atoms): 91 to 103 s each on 16 vCPUs (AMD EPYC, Intel Xeon)."]}